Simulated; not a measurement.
{"material": "F-43m BeS(110) on P4₂/nmc HfO₂(001)", "family": "junctions of semiconductors and insulators", "design": {"substrate": "HfO2 P4_2/nmc", "film": "BeS", "fit": 1}, "method": "One abrupt interface between two stoichiometric slabs in vacuum, at 0 K, with the film strained to the substrate. Indices are on the axes of each space group's standard setting. Each crystal was relaxed beforehand in r²SCAN+rVV10 in VASP. The learned potential PET-MAD ranked its faces and endings, and with D3 chose the arrangement, and but for magnetic metals and some other magnets set the film's thinning and inner displacements and each slab's far face, which DFT holds as they are. r²SCAN+rVV10 in our DFT code (PAW, 480 eV, dipole correction) relaxed up to 6 Å on each side of the interface, and the same atoms of each slab alone, for up to three pairs of endings. The values are those of the pair with the highest work of separation less the cost of its two cuts, which is the potential's less what the bare slabs gain in DFT. Band edges are those of the unstrained bulk crystals in HSE06, plus any spin–orbit shift from r²SCAN in VASP, lined up by the atoms' potentials in each slab's middle, and followed to the interface along any field there.", "check_against_measurements": {"summary": "The valence offsets were compared with published measurements on 103 pairs, whatever face was measured, and the conduction offsets on 40, many of them derived from measured gaps. They were 0.91 and 0.93 eV off (root mean square). Half of the valence offsets were within 0.38 eV, but 19 missed by over 1 eV, and the worst by 3.9 eV. Sorted afterwards, those with a face that is said to be made neutral by a partly filled plane, or with a warning of a field, did no better than predicting no change, and those with a gap of over 6 eV were about 1.2 eV off. The work and the dipole are unchecked. About a fifth of the library was added after this comparison: most of its magnets, ordered alloys and semimetals, every crystal of over 24 atoms, and those with Pr, Nd or a noble gas.", "properties": {"valence offset": {"bar": "missed, with a mean error in a change of 0.92 eV, against a bar of 0.35 and 1.76 for predicting no change", "least_change_taken_as_resolved": "0.95 eV"}, "conduction offset": {"bar": "missed, with a mean error in a change of 0.70 eV, against a bar of 0.35 and 1.42 for predicting no change", "least_change_taken_as_resolved": "0.95 eV"}}}, "known_limit": "Our DFT code often warns that a k-mesh, which is shifted off Γ, lacks the crystal's symmetry. For 107 bulk crystals with that warning, the HSE06 gaps were within 0.1 eV of VASP's. Its effect on the slabs is untested.", "warnings": ["Nothing tests how far the two crystals would react in time, or whether this interface could be grown. Other faces, endings or oxygen contents can give very different values."], "substrate": {"formula": "HfO2", "space_group": "P4_2/nmc", "lattice_lengths_A": [3.564, 3.564, 5.152], "face": "(001)", "cells_in_the_ending": 1, "outer_planes_before_relaxing": "O, Hf at 1.0 Å, O at 2.1 Å, O at 2.6 Å", "on_the_relaxed_bare_face": "each element's outermost atom lies at a depth of 0.0 Å for O and 0.9 Å for Hf", "hse06_gap_eV": 6.3, "r2scan_rvv10_gap_without_spin_orbit_coupling_eV": 5.16, "spin_orbit_coupling_included": true, "bare_ionisation_energy_eV": 9.07, "bare_electron_affinity_eV": 2.77}, "film": {"formula": "BeS", "space_group": "F-43m", "lattice_lengths_A": [4.865, 4.865, 4.865], "face": "(110)", "cells_in_the_ending": 1, "outer_planes_before_relaxing": "BeS, BeS at 1.7 Å", "on_the_relaxed_bare_face": "each element's outermost atom lies at a depth of 0.0 Å for S and 0.5 Å for Be", "note": "The lattice lengths are the unstrained crystal's, and the bare levels the strained film's.", "hse06_gap_eV": 4.08, "r2scan_rvv10_gap_without_spin_orbit_coupling_eV": 3.53, "spin_orbit_coupling_included": false, "bare_ionisation_energy_eV": 7.21, "bare_electron_affinity_eV": 3.13}, "fit": "3 cells of BeS(110) on 4 of HfO₂(001), with [001] along [110], in 50.8 Å² and 150 atoms; the film is strained by +3.6% and −2.3% in the plane and −0.7% along its normal", "values": {"valence_offset_eV": 2.27, "conduction_offset_eV": 0.05, "work_of_separation_J_per_m2": 0.85, "shortest_distance_across_A": 1.6, "interface_dipole_eV": 0.4, "alignment": "between types I and II, as the two conduction edges are nearly level"}, "standard_errors": {}, "definitions": {"valence_offset_eV": "The film's valence edge less the substrate's.", "conduction_offset_eV": "The film's conduction edge less the substrate's.", "work_of_separation_J_per_m2": "The energy to part the interface into two relaxed slabs, with the film still strained.", "shortest_distance_across_A": "The shortest distance between an atom of the substrate and one of the film.", "interface_dipole_eV": "How far joining raises the film's levels against the substrate's, from where a common vacuum level puts them."}, "search": ["the learned potential PET-MAD, with D3's dispersion, relaxed 32 placings, and has a work of separation of 0.87 J/m² for this one", "HfO₂ ends, before relaxing and in one cell of its face, in O, Hf at 1.0 Å, O at 2.1 Å, O at 2.6 Å", "BeS ends, before relaxing and in one cell of its face, in BeS, BeS at 1.7 Å"], "other_endings": [], "bonding": "shortest distance across 1.60 Å (Be–O, the film's atom first); contacts within 1.17 times their covalent radii and 0.7 Å of both atoms' shortest: Be–O 3.9 per nm² at 1.60–1.61 Å, S–Hf 3.9 per nm² at 2.61–2.64 Å", "structure": {"cell_A": [[3.564, 3.564, 0.0], [-7.128, 7.128, 0.0], [0.0, 0.0, 50.4]], "symbols": "O Hf O O Hf O O Hf O O Hf O O Hf O O Hf O O Hf O O Hf O O Hf O O Hf O O Hf O O Hf O O Hf O O Hf O O Hf O O Hf O O Hf O O Hf O O Hf O O Hf O O Hf O O Hf O O Hf O O Hf O O Hf O O Hf O O Hf O O Hf O Be S Be S Be S Be S Be S Be S Be S Be S Be S Be S Be S Be S Be S Be S Be S Be S Be S Be S Be S Be S Be S Be S Be S Be S Be S Be S Be S Be S Be S Be S Be S Be S Be S", "substrate_atoms": 84, "positions_from_the_learned_potential_A": [[-1.81, 3.57, 6.93], [-1.8, 5.35, 7.88], [-3.59, 5.36, 8.81], [-1.8, 3.57, 9.54], [-0.02, 7.13, 10.51], [-3.57, 5.35, 11.51], [-1.78, 3.56, 12.11], [-1.78, 5.35, 13.12], [-3.56, 5.35, 14.16], [-1.78, 3.56, 14.66], [-3.56, 3.56, 15.7], [-3.56, 5.35, 16.74], [-1.78, 3.56, 17.24], [-1.78, 5.35, 18.28], [-3.55, 5.32, 19.34], [-1.91, 3.33, 19.91], [-3.55, 3.66, 21.06], [-3.28, 5.49, 21.93], [-1.88, 3.37, 22.63], [-1.59, 5.31, 23.31], [-3.04, 5.27, 24.7], [-1.81, 7.14, 6.93], [-1.8, 8.92, 7.88], [-3.59, 8.92, 8.81], [-1.8, 7.14, 9.54], [-3.59, 7.13, 10.51], [-3.57, 8.91, 11.51], [-1.78, 7.13, 12.11], [-5.35, 5.35, 13.12], [-3.56, 8.91, 14.16], [-1.78, 7.13, 14.66], [-3.56, 7.13, 15.7], [-3.56, 8.91, 16.74], [-1.78, 7.13, 17.24], [-5.35, 5.35, 18.28], [-3.58, 8.54, 19.19], [-1.67, 7.02, 19.93], [-3.57, 7.1, 20.74], [-3.84, 8.78, 21.81], [-1.41, 7.3, 22.8], [-5.22, 5.27, 24.03], [-3.54, 8.43, 24.47], [-5.37, 7.14, 6.93], [1.76, 1.79, 7.88], [-0.02, 1.79, 8.81], [-5.37, 7.14, 9.54], [3.54, 3.56, 10.51], [-0.0, 1.78, 11.51], [-5.34, 7.13, 12.11], [1.78, 1.78, 13.12], [0.0, 1.78, 14.16], [-5.35, 7.13, 14.66], [0.0, 0.0, 15.7], [0.0, 1.78, 16.74], [-5.35, 7.13, 17.24], [1.78, 1.78, 18.28], [0.03, 1.77, 19.34], [-5.47, 6.86, 20.02], [0.0, 0.03, 21.19], [0.36, 1.9, 21.97], [-5.56, 6.92, 22.96], [-5.2, 8.89, 23.5], [0.31, 2.24, 24.72], [1.76, 3.57, 6.93], [1.76, 5.35, 7.88], [-0.02, 5.36, 8.81], [1.76, 3.57, 9.54], [-0.02, 3.56, 10.51], [-0.0, 5.35, 11.51], [1.78, 3.56, 12.11], [1.78, 5.35, 13.12], [-0.0, 5.35, 14.16], [1.78, 3.56, 14.66], [0.0, 3.56, 15.7], [-0.0, 5.35, 16.74], [1.78, 3.56, 17.24], [1.78, 5.35, 18.28], [-0.01, 4.94, 19.16], [1.91, 3.47, 20.0], [-0.03, 3.49, 20.74], [-0.2, 5.26, 21.68], [2.21, 3.72, 22.92], [-1.65, 1.86, 23.92], [0.02, 5.05, 24.34], [-2.85, 4.45, 42.97], [-4.72, 4.95, 43.47], [-2.01, 7.67, 41.75], [-1.71, 5.58, 41.7], [-2.6, 4.69, 39.98], [-4.69, 4.98, 40.01], [-2.01, 7.67, 38.3], [-1.71, 5.58, 38.3], [-2.6, 4.7, 36.59], [-4.68, 4.99, 36.59], [-2.01, 7.67, 34.88], [-1.71, 5.58, 34.88], [-2.6, 4.7, 33.18], [-4.68, 4.99, 33.18], [-2.01, 7.67, 31.47], [-1.71, 5.58, 31.47], [-2.57, 4.69, 29.71], [-4.68, 4.97, 29.8], [-2.1, 7.56, 28.2], [-1.72, 5.57, 27.96], [-2.82, 4.74, 26.17], [-4.83, 4.93, 26.59], [-5.22, 6.83, 42.97], [0.03, 0.2, 43.47], [2.74, 2.91, 41.75], [-4.09, 7.96, 41.7], [-4.98, 7.07, 39.98], [0.06, 0.23, 40.01], [2.75, 2.92, 38.3], [-4.09, 7.96, 38.3], [-4.98, 7.07, 36.59], [0.07, 0.24, 36.59], [2.75, 2.92, 34.88], [-4.09, 7.96, 34.88], [-4.98, 7.07, 33.18], [0.07, 0.24, 33.18], [2.75, 2.92, 31.47], [-4.09, 7.96, 31.47], [-5.01, 7.04, 29.84], [0.06, 0.25, 29.81], [2.73, 2.92, 28.13], [-4.13, 7.95, 28.18], [-5.29, 6.85, 26.96], [-0.0, 0.15, 26.44], [-0.47, 2.08, 42.97], [-2.35, 2.58, 43.47], [0.37, 5.29, 41.75], [0.66, 3.21, 41.7], [-0.23, 2.32, 39.98], [-2.31, 2.61, 40.01], [0.37, 5.29, 38.3], [0.66, 3.21, 38.3], [-0.22, 2.32, 36.59], [-2.31, 2.61, 36.59], [0.37, 5.29, 34.88], [0.66, 3.21, 34.88], [-0.22, 2.32, 33.18], [-2.31, 2.61, 33.18], [0.37, 5.29, 31.47], [0.66, 3.21, 31.47], [-0.23, 2.35, 29.72], [-2.32, 2.61, 29.73], [0.4, 5.32, 27.94], [0.71, 3.23, 28.02], [-0.05, 2.23, 26.27], [-2.09, 2.75, 26.38]], "relaxed_positions_A": [[-1.81, 3.57, 6.93], [-1.8, 5.35, 7.88], [-3.59, 5.36, 8.81], [-1.8, 3.57, 9.54], [-0.02, 7.13, 10.51], [-3.57, 5.35, 11.51], [-1.78, 3.56, 12.11], [-1.78, 5.35, 13.12], [-3.56, 5.35, 14.16], [-1.78, 3.56, 14.66], [-3.56, 3.56, 15.7], [-3.56, 5.35, 16.74], [-1.78, 3.56, 17.24], [-1.78, 5.35, 18.28], [-3.55, 5.31, 19.33], [-1.91, 3.33, 19.9], [-3.55, 3.65, 21.06], [-3.3, 5.49, 21.94], [-1.89, 3.36, 22.63], [-1.59, 5.3, 23.31], [-3.04, 5.28, 24.69], [-1.81, 7.14, 6.93], [-1.8, 8.92, 7.88], [-3.59, 8.92, 8.81], [-1.8, 7.14, 9.54], [-3.59, 7.13, 10.51], [-3.57, 8.91, 11.51], [-1.78, 7.13, 12.11], [-5.35, 5.35, 13.12], [-3.56, 8.91, 14.16], [-1.78, 7.13, 14.66], [-3.56, 7.13, 15.7], [-3.56, 8.91, 16.74], [-1.78, 7.13, 17.24], [-5.35, 5.35, 18.28], [-3.59, 8.53, 19.17], [-1.67, 7.01, 19.92], [-3.57, 7.1, 20.74], [-3.85, 8.78, 21.78], [-1.42, 7.29, 22.77], [-5.18, 5.27, 23.99], [-3.51, 8.43, 24.42], [-5.37, 7.14, 6.93], [1.76, 1.79, 7.88], [-0.02, 1.79, 8.81], [-5.37, 7.14, 9.54], [3.54, 3.56, 10.51], [-0.0, 1.78, 11.51], [-5.34, 7.13, 12.11], [1.78, 1.78, 13.12], [0.0, 1.78, 14.16], [-5.35, 7.13, 14.66], [0.0, 0.0, 15.7], [0.0, 1.78, 16.74], [-5.35, 7.13, 17.24], [1.78, 1.78, 18.28], [0.03, 1.77, 19.32], [-5.47, 6.85, 20.01], [0.01, 0.03, 21.19], [0.35, 1.9, 21.97], [-5.57, 6.92, 22.95], [-5.19, 8.89, 23.51], [0.32, 2.23, 24.72], [1.76, 3.57, 6.93], [1.76, 5.35, 7.88], [-0.02, 5.36, 8.81], [1.76, 3.57, 9.54], [-0.02, 3.56, 10.51], [-0.0, 5.35, 11.51], [1.78, 3.56, 12.11], [1.78, 5.35, 13.12], [0.0, 5.35, 14.16], [1.78, 3.56, 14.66], [0.0, 3.56, 15.7], [0.0, 5.35, 16.74], [1.78, 3.56, 17.24], [1.78, 5.35, 18.28], [-0.01, 4.93, 19.14], [1.92, 3.47, 19.99], [-0.02, 3.49, 20.73], [-0.22, 5.25, 21.65], [2.21, 3.72, 22.91], [-1.64, 1.86, 23.92], [0.03, 5.01, 24.31], [-2.88, 4.43, 42.99], [-4.76, 4.93, 43.48], [-2.05, 7.65, 41.76], [-1.75, 5.56, 41.71], [-2.64, 4.67, 39.99], [-4.73, 4.96, 40.02], [-2.04, 7.65, 38.32], [-1.75, 5.56, 38.32], [-2.64, 4.68, 36.61], [-4.72, 4.97, 36.61], [-2.04, 7.65, 34.9], [-1.75, 5.56, 34.9], [-2.64, 4.68, 33.19], [-4.72, 4.97, 33.19], [-2.04, 7.65, 31.48], [-1.75, 5.56, 31.48], [-2.61, 4.67, 29.73], [-4.72, 4.95, 29.81], [-2.13, 7.55, 28.19], [-1.74, 5.56, 27.96], [-2.82, 4.74, 26.18], [-4.86, 4.93, 26.56], [-5.26, 6.81, 42.99], [-0.01, 0.18, 43.48], [2.71, 2.89, 41.76], [-4.13, 7.94, 41.71], [-5.02, 7.05, 39.99], [0.02, 0.21, 40.02], [2.71, 2.9, 38.32], [-4.13, 7.94, 38.32], [-5.01, 7.05, 36.61], [0.03, 0.22, 36.61], [2.71, 2.9, 34.9], [-4.13, 7.94, 34.9], [-5.01, 7.05, 33.19], [0.03, 0.22, 33.19], [2.71, 2.9, 31.48], [-4.13, 7.94, 31.48], [-5.05, 7.03, 29.86], [0.03, 0.23, 29.82], [2.69, 2.91, 28.14], [-4.17, 7.94, 28.17], [-5.32, 6.84, 26.95], [-0.05, 0.13, 26.43], [-0.51, 2.06, 42.99], [-2.39, 2.56, 43.48], [0.33, 5.27, 41.76], [0.63, 3.19, 41.71], [-0.27, 2.3, 39.99], [-2.35, 2.59, 40.02], [0.33, 5.27, 38.32], [0.62, 3.19, 38.32], [-0.26, 2.3, 36.61], [-2.35, 2.59, 36.61], [0.33, 5.27, 34.9], [0.62, 3.19, 34.9], [-0.26, 2.3, 33.19], [-2.35, 2.59, 33.19], [0.33, 5.27, 31.48], [0.62, 3.19, 31.48], [-0.26, 2.33, 29.74], [-2.35, 2.59, 29.74], [0.38, 5.31, 27.95], [0.68, 3.22, 28.02], [-0.07, 2.22, 26.28], [-2.12, 2.74, 26.36]], "largest_force_eV_per_A": 0.046}, "run_times": ["structure search with the learned potential PET-MAD and D3 (150 atoms): 369 s on 16 vCPUs (AMD EPYC).", "r²SCAN+rVV10 potentials and edges of a bulk crystal in our DFT code, 2 runs (2 to 6 atoms): 4 s each on 16 vCPUs (AMD EPYC).", "HSE06 band edges of a bulk crystal in our DFT code, 2 runs (2 to 6 atoms): 6 to 7 s each on 16 vCPUs (AMD EPYC).", "r²SCAN+rVV10 relaxation of a slab in our DFT code, 3 runs (66 to 150 atoms): 53 to 743 s each on 16 vCPUs (AMD EPYC, Intel Xeon).", "r²SCAN+rVV10 single point of a slab in our DFT code, 3 runs (66 to 150 atoms): 18 to 123 s each on 16 vCPUs (AMD EPYC, Intel Xeon)."]}